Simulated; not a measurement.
{"title": "Ordered monolayers of R–PO(OH)₂ (R = dodecyl) on bare RuO₂(110)", "method": "Plane-wave PAW DFT in VASP 6.6.1, at 0 K with no vibrations. rev-vdW-DF2 relaxed the structures, and r²SCAN+rVV10, optB88-vdW and BEEF-vdW are single points on those. The three vdW-DFs use VASP's recommended PAW datasets at 500 eV, and r²SCAN+rVV10 harder ones at 600 eV. The single points have real-space projectors, a dipole correction and on a metal a finer mesh of k-points than the relaxations. Smearing is Gaussian, of 0.15 eV on a metal and otherwise 0.03, and energies are extrapolated to none. At each density, rigid molecules with extended chains were packed from random starts, the learned potential PET-MAD-S with D3 relaxed and varied the best of those, and DFT relaxed the lowest few. The free molecule is the lowest of up to four conformers, with its chain extended. A second search on the potential began from the lowest arrangements of the heads and their protons that it had found with ethyl tails. Where a layer seemed to lie too high it had a further start, which was built from a like layer with another tail or on a like face, or came from a longer search on the potential.", "known_errors": "This kind of calculation missed our marks against measured monolayers, each of which was compared at its measured density, or else at the one with the lowest energy per molecule. For 33 layers the change of work function was off by 0.5 to 0.6 eV (69 to 87%, by the functional), mostly too negative, which is about as poor as guessing one value. Only 8 of those were measured from a clean face, and there rev-vdW-DF2 was off by 0.4 eV (56%). The tilts of 22 were off by 23° (109%), mostly too large. The thicknesses of 13 were off by 18%, and the densities of 18 by 19%, both mostly too small. The energies are unchecked. A second, harder search of 55 random layers found a packing over 0.1 eV lower for 3 of them, by up to 0.3 eV (16%). It moved their changes of work function, which depend strongly on the packing, by about 0.14 eV (12%) on average, and by up to 1.6 eV. Finer k-points moved 16 layers' energies by at most 0.02 eV (0.3% on average). The layer is a perfect crystal with at most three molecules in its cell, on a flat face. So small a cell can space the heads unevenly, which overstates a layer's crowding. A real layer has disordered chains, domains and pinholes, and may rebuild the face, as thiolates do on Cu, Ag and Au by binding adatoms. The search started from the stated form of the head, with acidic protons free to move, so another form may be lower. No barrier to forming the layer, or to its falling apart, was calculated. The energies leave out the entropy that a gas loses on binding, and any solvent, so they don't by themselves say which density forms. ", "face": {"name": "bare RuO₂(110)", "made": "The slab was cut from the bulk crystal, with 3 trilayers. The lowest is held at the bulk's places. It keeps the lattice constants of r²SCAN+rVV10, and was relaxed again in each layer's own cell.", "caveat": "This slab's lowest state is magnetic in r²SCAN+rVV10, and more weakly so in RPBE, which wasn't checked against a measurement. The values here are with no spin."}, "molecule": {"formula": "C₁₂H₂₇O₃P", "smiles": "OP(=O)(O)CCCCCCCCCCCC", "R": "dodecyl"}, "equation": "R–PO(OH)₂ → RPO₃H* + H*", "notation": "* marks what is on the face, and a negative energy is downhill from the clean face and the gas. The H* is on one of the face's anions. A tilt is from the face's normal, and the thickness runs from the clean face's highest atom to each molecule's highest, both other than H, and is averaged over the cell's molecules. The change of work function is that of the vacuum level over the face, against that under the slab.", "layers": [{"molecules_per_nm²": 5.1, "area_per_molecule_Å²": 19.6, "molecules_in_the_cell": 2, "k_points": "7×7", "energy_of_the_equation_per_molecule_eV": {"rev-vdW-DF2": -3.32, "r²SCAN+rVV10": -3.53, "optB88-vdW": -3.88, "BEEF-vdW": -2.57}, "energy_per_area_in_rev-vdW-DF2_eV_per_nm²": -16.9, "change_of_work_function_eV": {"rev-vdW-DF2": -0.71, "r²SCAN+rVV10": -0.57, "optB88-vdW": -0.68, "BEEF-vdW": -0.61}, "work_function_of_the_clean_slab_eV": {"rev-vdW-DF2": 5.69, "r²SCAN+rVV10": 5.6, "optB88-vdW": 5.75, "BEEF-vdW": 5.78}, "tilt_of_each_tail_degrees": [25, 25], "thickness_Å": 16.6, "gauche_bonds_within_the_cell's_tails": 0, "each_molecule's_bonds_to_the_face_Å": ["O–Ru 2.07, O–Ru 2.09", "none"], "packings_relaxed_with_the_potential": 479, "DFT's_other_packings_above_it_eV_per_molecule": [0.02, 0.02], "doubts": ["Some of these results are doubtful; see the notes after them."], "notes_on_the_results": {"doubts": ["Not every molecule has a bond to the face, going by distances.", "Protons moved as it relaxed. In each cell the molecules have given 1 to the face, where by the equation they give 2. The values are of the relaxed structure.", "A run with spin in rev-vdW-DF2, on the relaxations' k-points, kept 1.0 μB a cell, which the values leave out."]}}, {"molecules_per_nm²": 3.4, "area_per_molecule_Å²": 29.4, "molecules_in_the_cell": 2, "k_points": "5×6", "energy_of_the_equation_per_molecule_eV": {"rev-vdW-DF2": -3.92, "r²SCAN+rVV10": -4.19, "optB88-vdW": -4.45, "BEEF-vdW": -3.1}, "energy_per_area_in_rev-vdW-DF2_eV_per_nm²": -13.3, "change_of_work_function_eV": {"rev-vdW-DF2": -0.44, "r²SCAN+rVV10": -0.29, "optB88-vdW": -0.42, "BEEF-vdW": -0.33}, "work_function_of_the_clean_slab_eV": {"rev-vdW-DF2": 5.68, "r²SCAN+rVV10": 5.61, "optB88-vdW": 5.76, "BEEF-vdW": 5.79}, "tilt_of_each_tail_degrees": [55, 51], "thickness_Å": 11.4, "gauche_bonds_within_the_cell's_tails": 0, "each_molecule's_bonds_to_the_face_Å": ["O–Ru 2.02", "O–Ru 2.05, O–Ru 2.07"], "packings_relaxed_with_the_potential": 479, "DFT's_other_packings_above_it_eV_per_molecule": [0.04, 0.05, 0.1], "doubts": ["Some of these results are doubtful; see the notes after them."], "notes_on_the_results": {"doubts": ["A proton has passed between the cell's heads, which hold 0 and 2 acidic H, so the equation gives only their average form.", "A run with spin in rev-vdW-DF2, on the relaxations' k-points, kept 1.3 μB a cell, which the values leave out."]}}, {"molecules_per_nm²": 2.55, "area_per_molecule_Å²": 39.2, "molecules_in_the_cell": 1, "k_points": "7×7", "energy_of_the_equation_per_molecule_eV": {"rev-vdW-DF2": -4.44, "r²SCAN+rVV10": -4.73, "optB88-vdW": -4.97, "BEEF-vdW": -3.73}, "energy_per_area_in_rev-vdW-DF2_eV_per_nm²": -11.3, "change_of_work_function_eV": {"rev-vdW-DF2": -0.73, "r²SCAN+rVV10": -0.62, "optB88-vdW": -0.71, "BEEF-vdW": -0.62}, "work_function_of_the_clean_slab_eV": {"rev-vdW-DF2": 5.69, "r²SCAN+rVV10": 5.6, "optB88-vdW": 5.75, "BEEF-vdW": 5.78}, "tilt_of_each_tail_degrees": [63], "thickness_Å": 9.1, "gauche_bonds_within_the_cell's_tails": 0, "each_molecule's_bonds_to_the_face_Å": ["O–Ru 2.05, O–Ru 2.12"], "packings_relaxed_with_the_potential": 240, "DFT's_other_packings_above_it_eV_per_molecule": [0.1, 0.11, 0.11, 0.22], "doubts": ["Some of these results are doubtful; see the notes after them."], "notes_on_the_results": {"doubts": ["A run with spin in rev-vdW-DF2, on the relaxations' k-points, kept 1.2 μB a cell, which the values leave out."]}}], "between_the_densities": {"molecules_per_nm²_with_the_lowest_energy_per_molecule": {"rev-vdW-DF2": 2.55, "r²SCAN+rVV10": 2.55, "optB88-vdW": 2.55, "BEEF-vdW": 2.55}, "one_density_is_within_0.05_eV_of_the_lowest_in_every_method": true, "energy_of_each_added_molecule_eV": {"from 2.55 to 3.40 per nm²": {"rev-vdW-DF2": -2.3, "r²SCAN+rVV10": -2.6, "optB88-vdW": -2.9, "BEEF-vdW": -1.2}, "from 3.40 to 5.10 per nm²": {"rev-vdW-DF2": -2.1, "r²SCAN+rVV10": -2.2, "optB88-vdW": -2.7, "BEEF-vdW": -1.5}}, "note": "An added molecule's energy is a small difference between two layers, which magnifies their errors several times."}, "structure_of_one_layer": {"molecules_per_nm²": 3.4, "cell_Å": [[-1.595, 8.712, 0.0], [-6.114, -3.485, 0.0], [0.0, 0.0, 48.0]], "atoms_Å": ["O -5.14 3.48 1.00 held", "Ru -0.80 4.36 2.23 held", "Ru -3.85 2.61 2.23 held", "O -4.94 1.02 2.23 held", "O -2.77 4.21 2.23 held", "O -5.14 3.48 3.46 held", "O -3.36 6.10 4.15", "Ru -5.14 3.49 5.40", "Ru -5.62 0.00 5.38", "O -3.17 3.63 5.39", "O -4.54 1.60 5.39", "O -3.36 6.09 6.62", "O -5.13 3.47 7.34", "Ru -3.39 6.11 8.54", "Ru -3.83 2.61 8.60", "O -4.91 1.01 8.57", "O -2.76 4.24 8.63", "O -5.17 3.50 9.83", "O -2.57 1.74 1.00 held", "Ru -4.34 -0.87 2.23 held", "Ru -1.28 0.87 2.23 held", "O -2.37 -0.73 2.23 held", "O -6.32 -1.02 2.23 held", "O -2.57 1.74 3.46 held", "O -0.79 4.36 4.14", "Ru -2.57 1.75 5.41", "Ru -3.06 -1.74 5.38", "O -0.60 1.89 5.39", "O -1.97 -0.14 5.39", "O -0.80 4.35 6.63", "O -2.56 1.77 7.36", "Ru -0.78 4.37 8.56", "Ru -1.28 0.90 8.59", "O -2.35 -0.70 8.51", "O -6.28 -1.00 8.61", "O -2.53 1.78 9.78", "O 0.00 -0.00 1.00 held", "Ru -3.37 6.10 2.23 held", "Ru -6.42 4.36 2.23 held", "O -1.39 6.24 2.23 held", "O -5.34 5.95 2.23 held", "O 0.00 -0.00 3.46 held", "O -4.34 -0.87 4.15", "Ru 0.00 0.00 5.40", "Ru -2.08 5.23 5.38", "O -5.74 5.37 5.39", "O -7.11 3.35 5.39", "O -4.35 -0.86 6.62", "O -0.00 0.01 7.33", "Ru -4.31 -0.87 8.56", "Ru -6.45 4.33 8.54", "O -1.42 6.24 8.57", "O -5.37 5.93 8.51", "O 0.01 -0.02 9.82", "O -1.76 2.63 11.98", "P -1.16 4.07 11.94", "O -0.61 4.45 10.57", "O -2.23 5.11 12.41", "C 0.12 4.12 13.19", "C 0.63 5.52 13.54", "C 1.76 5.42 14.56", "C 2.27 6.77 15.07", "C 3.46 6.60 16.02", "C 4.03 7.92 16.54", "C 5.22 7.71 17.48", "C 5.81 9.01 18.02", "C 6.98 8.79 18.99", "C 7.59 10.09 19.52", "C 8.77 9.86 20.47", "C 9.39 11.16 20.98", "H -2.13 2.24 11.06", "H -0.29 3.62 14.08", "H 0.93 3.49 12.79", "H -0.19 6.13 13.93", "H 1.00 6.03 12.62", "H 2.61 4.87 14.11", "H 1.42 4.82 15.42", "H 1.45 7.31 15.58", "H 2.57 7.40 14.21", "H 4.26 6.03 15.50", "H 3.15 5.97 16.88", "H 3.24 8.48 17.07", "H 4.34 8.55 15.69", "H 6.01 7.14 16.96", "H 4.91 7.07 18.33", "H 5.02 9.59 18.53", "H 6.15 9.64 17.18", "H 7.77 8.20 18.48", "H 6.64 8.17 19.84", "H 6.80 10.68 20.04", "H 7.92 10.71 18.67", "H 8.43 9.25 21.32", "H 9.53 9.27 19.94", "H 10.25 10.96 21.65", "H 8.66 11.76 21.54", "H 9.76 11.78 20.14", "O -5.82 5.40 11.55", "P -4.94 6.64 11.35", "O -3.60 6.25 10.59", "O -5.70 7.78 10.60", "C -4.39 7.19 12.98", "C -3.18 8.13 13.05", "C -2.68 8.24 14.50", "C -1.43 9.11 14.66", "C -1.01 9.27 16.12", "C 0.24 10.14 16.31", "C 0.64 10.32 17.78", "C 1.89 11.18 17.97", "C 2.28 11.37 19.44", "C 3.53 12.22 19.63", "C 3.89 12.43 21.10", "C 5.09 13.36 21.30", "H -5.14 4.04 10.68", "H -5.26 7.62 13.50", "H -4.16 6.24 13.50", "H -3.44 9.12 12.66", "H -2.36 7.74 12.42", "H -2.47 7.23 14.89", "H -3.49 8.65 15.14", "H -1.63 10.11 14.21", "H -0.61 8.68 14.06", "H -0.83 8.27 16.56", "H -1.84 9.71 16.70", "H 0.07 11.13 15.85", "H 1.09 9.69 15.76", "H 0.80 9.33 18.24", "H -0.21 10.77 18.33", "H 1.73 12.18 17.50", "H 2.73 10.73 17.42", "H 2.43 10.38 19.90", "H 1.43 11.83 19.98", "H 3.39 13.20 19.15", "H 4.38 11.75 19.10", "H 3.02 12.84 21.64", "H 4.10 11.45 21.57", "H 5.34 13.49 22.36", "H 4.89 14.36 20.87", "H 5.99 12.97 20.79", "H 0.51 0.23 10.66", "H -2.73 5.57 11.62"]}, "run_times": ["rev-vdW-DF2 relaxation of a molecule in VASP, with the learned potential PET-MAD-S choosing the steps, 4 runs (43 atoms): 391 to 605 s each on 32 vCPUs (AMD EPYC, Intel Xeon).", "single points of a molecule in VASP, in rev-vdW-DF2, optB88-vdW, BEEF-vdW (43 atoms): 412 s on 32 vCPUs (AMD EPYC).", "single points of a molecule in VASP, in r²SCAN+rVV10 (43 atoms): 683 s on 32 vCPUs (AMD EPYC).", "search over packings with the learned potential PET-MAD-S and D3, 20 runs (62 to 140 atoms): 620 to 2,356 s each on 32 vCPUs (AMD EPYC, Intel Xeon).", "rev-vdW-DF2 relaxation in VASP, with the learned potential PET-MAD-S choosing the steps, 15 runs (54 to 140 atoms): 2,564 to 26,336 s each on 32 vCPUs (AMD EPYC, Intel Xeon).", "rev-vdW-DF2 relaxation in VASP, with the learned potential PET-MAD-S choosing the steps, 4 runs (36 atoms): 2,078 to 3,057 s each on 16 vCPUs (AMD EPYC, Intel Xeon).", "single points in VASP, in rev-vdW-DF2, optB88-vdW, BEEF-vdW, 7 runs (54 to 140 atoms): 3,322 to 9,274 s each on 32 vCPUs (AMD EPYC, Intel Xeon).", "single points in VASP, in r²SCAN+rVV10, 5 runs (36 to 140 atoms): 3,827 to 12,532 s each on 32 vCPUs (AMD EPYC, Intel Xeon).", "single points in VASP, in rev-vdW-DF2, with spin, 3 runs (79 to 140 atoms): 1,491 to 3,661 s each on 32 vCPUs (AMD EPYC).", "single points in VASP, in rev-vdW-DF2, optB88-vdW, BEEF-vdW, 2 runs (36 atoms): 5,137 to 5,262 s each on 16 vCPUs (AMD EPYC, Intel Xeon).", "search over packings with the learned potential PET-MAD-S and D3, 10 runs (49 to 79 atoms): 256 to 434 s each on 16 vCPUs (AMD EPYC, Intel Xeon)."]}